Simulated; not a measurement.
{"formula": "Ca5Si2Te2", "space_group": "Cmce", "property": "Bader charges", "method": {"name": "r²SCAN+rVV10, with Bader's analysis of the density", "program": "our DFT code", "known_error": "In our tests on over 100 crystals, our DFT code's and VASP's mean charges of an element differed by 0.01 e in the median, and by about 0.3 e at most, in perchlorates, where our DFT code's match a calculation with all the electrons."}, "notes": ["A Bader charge is not an oxidation state: in a salt it's usually smaller, and in an alloy it also counts how the atoms share the space.", "Our own script averages the atoms' charges, and gives any maximum of the density on a bond between two like atoms of a non-metal or metalloid to those atoms.", "The values leave out spin–orbit coupling.", "The remaining notes are on the crystal's structure and ground state.", "Without spin–orbit coupling, a narrow gap in r²SCAN+rVV10 of a compound of Sb, Te, Hg or Tl can be too wide as well as too narrow."], "structure": {"cell": {"a": 15.798, "b": 7.911, "c": 7.924}, "sites": [["Ca", "4a", 0, 0, 0], ["Ca", "16g", 0.1284, 0.171, 0.3299], ["Si", "8f", 0, 0.1133, 0.6128], ["Te", "8d", 0.2059, 0, 0]], "relaxed_in": "r²SCAN+rVV10", "starting_structure": "a guess, made by putting other elements into another crystal's structure, and relaxing or resizing it with learned potentials"}, "values": {"mean_charges_e": {"Ca": 1.38, "Si": -1.92, "Te": -1.53}, "mean_basin_volumes_Å3": {"Ca": 15.0, "Si": 38.7, "Te": 47.5}}, "ground_state": {"method": "r²SCAN+rVV10", "program": "our DFT code", "energy_above_hull_meV_per_atom": 0, "magnetic_order": "none"}, "run_times": {"this_property": ["Our DFT code, r²SCAN+rVV10 single point with Bader charges (18 atoms, 90 k-points): 17 s on 16 vCPUs (AMD EPYC)."]}}